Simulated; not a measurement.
{"property": "local vibrational modes of a defect", "host": "diamond", "formula": "C", "defect": "an interstitial C paired with an interstitial C", "symbol": "C_i–C_i", "charge": "0", "space_group_of_the_host": "Fd-3m", "series": ["Local modes of an interstitial C paired with another defect, in diamond", "Local modes of C_i–C_i in diamond, by charge", "Local modes of C_i–C_i(0) across hosts"], "method": "Every value is calculated by DFT, and not measured, in the plane-wave PAW program VASP 6.6.1, and is in the meta-GGA r²SCAN unless it's under another method's name. The cell has 96 sites, on the lattice of r²SCAN in our DFT code, with one mean-value k-point, a cutoff of 500 eV and the PAW file C_GW_new. Each run began with a rough one in PBEsol. The form and spin that it starts from were the lowest at this charge in HSE06, in a search of many sites, shapes and spins in our DFT code, on an earlier build, in which this charge is stable for some Fermi levels. That leaves out states whose carrier spreads into the host's bands. Such a search misses a lower form in about 4% of cases. r²SCAN relaxed that start, and moved each light atom (C#2 and C#1) by ±0.02 Å along three axes. The other force constants began as the perfect supercell's in r²SCAN, with guessed springs for new bonds. Those that a local mode needs were then calculated, by further moves along it, until at least 95% of it lay along calculated moves. That analysis is by our own code. To compare methods, the screened hybrid HSE06 and the GGAs PBEsol and RPBE were each set to relax the defect in that cell, and to move it there along the highest of those modes, up to three (only the highest of a degenerate set), allowing for a small change in their shape. All keep that one lattice. Each method's own would change its values. There is no dispersion term, spin–orbit coupling, temperature or zero-point expansion of the lattice.", "lab_check": "For modes of heavier atoms, r²SCAN passed a check against 45 measured lines in semiconductors, with none in an oxide. It found no mode for one. Its harmonic values of the rest were 2.0% off on average and 9% at worst, and its changes between defects in one host were 8% off, with the right sign in 269 of the 270 that were over 3%. HSE06 was about 2% off, and PBEsol and RPBE 3 to 4% too low. Over both H and heavier atoms, 45 isotope shifts were 4.6% off. Most of the measured lines were read in abstracts, reviews and tables, and no mode in a gap of the host's bands was among them.", "known_error": "In 95 defects in oxides, nitrides and other crystals with wide gaps, a cell of about twice this size changed local modes by 0.5% on average and 2.6% at most, but for one that relaxed otherwise. A 2×2×2 k-mesh changed those of about 120 defects by 0.2% on average and 3% at most. Harder PAW files at 950 eV changed 115 defects' modes by 0.5% on average and 7% at most. Moving every atom changed three defects' by at most 0.2%. A mode near a band's edge can count as local in one cell and not in another, and one can be missed if it's weakly localised, above all in a gap, or if it lies mostly on a displaced neighbour. Under 1,000 cm⁻¹ HSE06's values, which come from its forces, are now and then rough. ", "definitions": "A local mode here lies outside the perfect crystal's phonon bands (over 1% above their top, or in a gap and 2.5% clear of them), and has at least 30% of its kinetic energy on the light atoms and their neighbours. The defect's other atoms may have modes of their own, which are given apart, and only where they were calculated and lie over 2% above the bands. The point group is that of the atoms within about 3 Å of the defect, to 0.05 Å. Modes that it makes degenerate are given as one, at their mean, since the cell's shape and its k-points can split them, and can lower the point group too. Wavenumbers are harmonic unless they're called anharmonic, and are for each element's commonest isotope. Whether a mode shows in infrared absorption or Raman scattering isn't calculated. A light atom's force constants and own wavenumbers are with every other atom held, along its three principal axes, and aren't lines of a spectrum. Its quartiles are those of the wavenumbers among which its kinetic energy along that axis is shared once all atoms move. Inside the host's bands these are rough, since they rest mostly on the perfect crystal's force constants, and are no sharp lines. A small v is a vacancy.", "structure_in_r²SCAN": {"shape": "One C lies 0.82 Å from a 4-fold site of C, with 3 C at 1.28 to 1.39 Å. One C lies 0.96 Å from a 4-fold site of C, with 4 C at 1.38 to 1.77 Å. One C lies 0.85 Å from a 4-fold site of C, with 3 C at 1.28 to 1.37 Å. A 4-fold site of C is empty, 1.36 Å from the C, 1.05 Å from the C and 1.44 Å from the C. Of the host's other atoms, these have drawn together: C–C from 2.52 to 1.53 Å. Of the host's other atoms, these have drawn apart: C–C from 1.54 to 2.34 Å, C–C from 1.54 to 2.39 Å and C–C from 1.54 to 2.42 Å.", "point_group": "C1", "atoms_Å": {"C#1": "0.000 0.000 0.000", "C#2": "-1.906 -0.657 -0.786", "C#3": "-1.831 -1.540 0.143", "C#4": "-1.237 0.493 -0.646", "C#5": "-2.697 -0.951 -1.864", "C#6": "-0.206 -0.224 1.343", "C#7": "1.077 1.038 -0.155", "C#8": "0.282 -1.516 -0.865", "C#9": "-1.287 -1.309 1.372", "C#10": "-2.647 -2.636 -0.134", "C#11": "-0.659 1.160 -1.796"}, "largest_force_left_eV/Å": 0.007}, "electrons_in_r²SCAN": {"net_spin_μB": 0, "least_gap_within_one_spin_at_the_k_point_eV": 4.34, "energies_of_other_net_spins_above_it_unrelaxed_eV": {"2 μB": 3.34}}, "top_of_the_host's_phonon_bands_in_r²SCAN": "1349 cm⁻¹, from the force constants of a perfect cell of 216 sites.", "local_modes": [{"r²SCAN_wavenumber_cm⁻¹": 1989, "degeneracy": 1, "lies": "47% above the host's phonon bands", "shares_of_its_kinetic_energy": {"C#2": 0.46, "C#3": 0.39, "C#4": 0.1, "C#9": 0.04}, "moves_for_a_longest_of_1": {"C#2": "0.18 0.85 -0.50", "C#3": "0.13 -0.47 0.79", "C#4": "-0.24 -0.39 0.03", "C#6": "0.00 -0.01 0.05", "C#9": "-0.12 -0.01 -0.29", "C#11": "0.01 0.01 -0.05"}, "changes_of_bonds_with_those_moves": {"C#2–C#3": 1.83, "C#2–C#4": -1.22, "C#2–C#5": -0.12}, "direction_of_C#2's_move": "18° from a ⟨110⟩ direction", "isotopes_in_r²SCAN": [{"change": "¹³C in place of ¹²C at C#2 and C#1", "wavenumber_cm⁻¹": 1955, "shift_cm⁻¹": -34.1}, {"change": "¹³C in place of ¹²C at C#3", "wavenumber_cm⁻¹": 1961, "shift_cm⁻¹": -27.7}], "by_method_cm⁻¹": {"r²SCAN": 1989, "HSE06": 2017, "PBEsol": 1955, "RPBE": 1963}, "methods'_range_as_%_of_their_mean": 3.1}, {"r²SCAN_wavenumber_cm⁻¹": 1866, "degeneracy": 1, "lies": "38% above the host's phonon bands", "shares_of_its_kinetic_energy": {"C#2": 0.5, "C#4": 0.21, "C#3": 0.12, "C#5": 0.12, "C#9": 0.03}, "moves_for_a_longest_of_1": {"C#2": "0.61 0.48 0.63", "C#3": "-0.17 0.08 -0.46", "C#4": "-0.36 -0.54 -0.03", "C#5": "-0.30 -0.10 -0.37", "C#9": "0.11 0.04 0.22", "C#10": "0.02 -0.01 0.06", "C#11": "0.04 0.07 -0.06"}, "changes_of_bonds_with_those_moves": {"C#2–C#3": -0.56, "C#2–C#4": -1.43, "C#2–C#5": 1.44, "C#1–C#4": 0.12}, "direction_of_C#2's_move": "7° from a ⟨111⟩ direction", "isotopes_in_r²SCAN": [{"change": "¹³C in place of ¹²C at C#2 and C#1", "wavenumber_cm⁻¹": 1831, "shift_cm⁻¹": -35.6}], "by_method_cm⁻¹": {"r²SCAN": 1866, "HSE06": 1881, "PBEsol": 1838, "RPBE": 1845}, "methods'_range_as_%_of_their_mean": 2.3}, {"r²SCAN_wavenumber_cm⁻¹": 1736, "degeneracy": 1, "lies": "29% above the host's phonon bands", "motion": "It's mostly a motion of other atoms, with under a tenth of its kinetic energy on C#2 and C#1.", "shares_of_its_kinetic_energy": {"C#3": 0.48, "C#9": 0.21, "C#10": 0.16, "C#2": 0.08, "C#5": 0.05}, "moves_for_a_longest_of_1": {"C#1": "-0.04 -0.03 -0.01", "C#2": "0.13 -0.15 0.36", "C#3": "0.53 0.72 0.44", "C#5": "-0.18 0.01 -0.25", "C#9": "-0.30 -0.09 -0.58", "C#10": "-0.35 -0.45 -0.07"}, "changes_of_bonds_with_those_moves": {"C#2–C#3": -0.52, "C#2–C#5": 0.63}, "isotopes_in_r²SCAN": [{"change": "¹³C in place of ¹²C at C#2 and C#1", "wavenumber_cm⁻¹": 1730, "shift_cm⁻¹": -6.5}, {"change": "¹³C in place of ¹²C at C#3", "wavenumber_cm⁻¹": 1704, "shift_cm⁻¹": -32.2}], "by_method_cm⁻¹": {"r²SCAN": 1736, "HSE06": 1750, "PBEsol": 1711, "RPBE": 1718}, "methods'_range_as_%_of_their_mean": 2.2}, {"r²SCAN_wavenumber_cm⁻¹": 1667, "degeneracy": 1, "lies": "24% above the host's phonon bands", "motion": "It mainly stretches C#6–C#1.", "shares_of_its_kinetic_energy": {"C#1": 0.49, "C#6": 0.46}, "moves_for_a_longest_of_1": {"C#1": "0.16 0.30 -0.94", "C#2": "0.01 -0.05 0.05", "C#4": "0.05 0.00 0.08", "C#6": "-0.11 -0.20 0.94", "C#7": "-0.04 -0.05 0.06", "C#8": "-0.01 -0.05 0.04", "C#9": "-0.02 0.02 -0.05", "C#11": "0.05 -0.02 0.05"}, "changes_of_bonds_with_those_moves": {"C#1–C#6": 1.96, "C#1–C#4": -0.45, "C#1–C#7": -0.48, "C#1–C#8": -0.21}, "direction_of_C#1's_move": "20° from a ⟨100⟩ direction", "isotopes_in_r²SCAN": [{"change": "¹³C in place of ¹²C at C#2 and C#1", "wavenumber_cm⁻¹": 1636, "shift_cm⁻¹": -31.2}, {"change": "¹³C in place of ¹²C at C#6", "wavenumber_cm⁻¹": 1638, "shift_cm⁻¹": -29.3}]}, {"r²SCAN_wavenumber_cm⁻¹": 1536, "degeneracy": 1, "lies": "14% above the host's phonon bands", "motion": "It's mostly a motion of other atoms, with under a tenth of its kinetic energy on C#2 and C#1.", "shares_of_its_kinetic_energy": {"C#5": 0.22, "C#4": 0.21, "C#10": 0.14, "C#3": 0.13, "C#9": 0.08, "C#2": 0.07, "C#11": 0.07}, "moves_for_a_longest_of_1": {"C#1": "-0.13 -0.11 0.10", "C#2": "0.27 -0.10 0.49", "C#3": "-0.22 -0.64 0.35", "C#4": "0.44 0.77 -0.39", "C#5": "-0.59 -0.10 -0.80", "C#6": "0.13 -0.01 0.03", "C#7": "-0.04 0.04 -0.03", "C#9": "-0.22 0.14 -0.53", "C#10": "0.45 0.63 0.05", "C#11": "-0.14 -0.28 0.46"}, "changes_of_bonds_with_those_moves": {"C#2–C#3": 0.25, "C#2–C#4": 0.75, "C#2–C#5": 1.51, "C#1–C#6": -0.12, "C#1–C#7": 0.18}, "isotopes_in_r²SCAN": [{"change": "¹³C in place of ¹²C at C#2 and C#1", "wavenumber_cm⁻¹": 1530, "shift_cm⁻¹": -5.1}]}], "modes_above_the_bands_on_the_defect's_other_atoms": [{"r²SCAN_wavenumber_cm⁻¹": 1505, "atom_with_the_largest_share": "C (49%), 2.0 Å from the nearest light atom, with C at 1.43 Å, C at 1.51 Å, C at 1.52 Å and C at 1.60 Å"}, {"r²SCAN_wavenumber_cm⁻¹": 1473, "atom_with_the_largest_share": "C (33%), 3.3 Å from the nearest light atom, with C at 1.45 Å, C at 1.51 Å, C at 1.52 Å and C at 1.58 Å"}, {"r²SCAN_wavenumber_cm⁻¹": 1447, "atom_with_the_largest_share": "C (26%), 2.2 Å from the nearest light atom, with C at 1.45 Å, C at 1.51 Å, C at 1.52 Å and C at 1.57 Å"}, {"r²SCAN_wavenumber_cm⁻¹": 1438, "atom_with_the_largest_share": "C (28%), 3.4 Å from the nearest light atom, with C at 1.46 Å, C at 1.50 Å, C at 1.52 Å and C at 1.58 Å"}, {"r²SCAN_wavenumber_cm⁻¹": 1424, "atom_with_the_largest_share": "C (22%), 2.2 Å from the nearest light atom, with C at 1.45 Å, C at 1.50 Å, C at 1.52 Å and C at 1.55 Å"}, {"r²SCAN_wavenumber_cm⁻¹": 1390, "atom_with_the_largest_share": "C (28%), 2.2 Å from the nearest light atom, with C at 1.48 Å, C at 1.51 Å, C at 1.53 Å and C at 1.55 Å"}, {"r²SCAN_wavenumber_cm⁻¹": 1378, "atom_with_the_largest_share": "C (13%), 3.3 Å from the nearest light atom, with C at 1.48 Å, C at 1.52 Å, C at 1.52 Å and C at 1.56 Å"}], "light_atoms_in_r²SCAN": [{"atom": "C#2", "neighbours_Å": {"C#3": 1.284, "C#4": 1.338, "C#5": 1.369}, "principal_axes": [{"axis": "-0.46 -0.89 0.07", "force_constant_eV/Å²": 109.8, "own_wavenumber_cm⁻¹": 1577, "quartiles_cm⁻¹": [890, 1870, 1990]}, {"axis": "0.43 -0.15 0.89", "force_constant_eV/Å²": 94.4, "own_wavenumber_cm⁻¹": 1462, "quartiles_cm⁻¹": [700, 1540, 1870]}, {"axis": "0.78 -0.44 -0.45", "force_constant_eV/Å²": 22.2, "own_wavenumber_cm⁻¹": 708, "quartiles_cm⁻¹": [580, 670, 790]}]}, {"atom": "C#1", "neighbours_Å": {"C#6": 1.377, "C#4": 1.48, "C#7": 1.504, "C#8": 1.768}, "principal_axes": [{"axis": "-0.19 -0.35 0.91", "force_constant_eV/Å²": 80.9, "own_wavenumber_cm⁻¹": 1354, "quartiles_cm⁻¹": [900, 1470, 1670]}, {"axis": "-0.98 0.00 -0.21", "force_constant_eV/Å²": 52.9, "own_wavenumber_cm⁻¹": 1095, "quartiles_cm⁻¹": [770, 1190, 1300]}, {"axis": "-0.08 0.94 0.35", "force_constant_eV/Å²": 26.2, "own_wavenumber_cm⁻¹": 770, "quartiles_cm⁻¹": [550, 710, 910]}]}], "bonds_by_method_Å": {"C#2–C#3": {"r²SCAN": 1.284, "HSE06": 1.282, "PBEsol": 1.292, "RPBE": 1.292}, "C#1–C#6": {"r²SCAN": 1.377, "HSE06": 1.382, "PBEsol": 1.384, "RPBE": 1.383}}, "host_crystal": {"primitive_cell_Å": ["0.0000 1.7799 -1.7799", "-1.7799 -1.7799 0.0000", "0.0000 1.7799 1.7799"], "supercell_matrices": {"96 sites": [[2, 4, 4], [0, 4, 1], [-2, 0, 3]]}}, "run_times": ["r²SCAN relaxation, force constants and local modes, in VASP, in the small cell (98 atoms): 5,027 s on 16 vCPUs (Intel Xeon).", "HSE06 relaxation and displacements, in VASP, in the small cell (98 atoms): 1,851 s on 16 vCPUs (AMD EPYC).", "PBEsol relaxation and displacements, in VASP, in the small cell (98 atoms): 263 s on 16 vCPUs (Intel Xeon).", "RPBE relaxation and displacements, in VASP, in the small cell (98 atoms): 304 s on 16 vCPUs (AMD EPYC).", "r²SCAN single point at another spin, in VASP, in the small cell (98 atoms): 123 s on 16 vCPUs (AMD EPYC)."]}